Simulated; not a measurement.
{"formula": "AlNb3(AsO4)6", "space_group": "R3", "property": "Raman spectrum", "method": {"name": "harmonic modes at Γ, from force constants, Born charges and Raman tensors by perturbation theory in r²SCAN, with Placzek's formula for a powder's areas at 532 nm and 300 K, off resonance", "program": "The DFT code, with our own scripts for the modes, their symmetries and their areas", "known_error": "In our tests on 40 insulators, half of 110 measured Raman lines were met within 1.4%, and nine in ten within 7%; the line of largest area was the one that is measured strongest in 8 of 10 crystals (whose spectra we took from memory), and no efficiency was set against a measured one."}, "notes": ["Strongest means of largest area. Widths aren't calculated, and a narrow line may stand taller.", "Only a few kinds of bond are examined in naming a mode's motion, so it may also stretch others.", "Polar modes are given at their transverse frequencies, with only the Raman area that is scattered within about 15 cm⁻¹ of those. Their longitudinal and oblique waves scatter at other frequencies, and are left out of the lines, the total and the shares.", "Stability away from Γ wasn't calculated.", "The remaining notes are on the crystal's structure and ground state.", "In a wide-gap oxide of Ti, V, Nb, Ta, Mo or W, the gap in r²SCAN is typically 0 to 15% below the measured edge of absorption, by our tests."], "values": {"lines_allowed_by_symmetry": 66, "strongest_line_cm-1": 815, "strongest_line_percent_of_area": 13, "strongest_line_efficiency_1e-9_per_cm_per_sr": 110, "total_efficiency_1e-9_per_cm_per_sr": 860, "lines": [{"frequency_cm-1": 53, "symmetry": "E", "area_percent_of_strongest": 8, "kinetic_energy_and_motion": "O 80%, As 18%; turns AsO₄ groups"}, {"frequency_cm-1": 96, "symmetry": "E", "area_percent_of_strongest": 4, "kinetic_energy_and_motion": "O 72%, As 24%"}, {"frequency_cm-1": 105, "symmetry": "A", "area_percent_of_strongest": 8, "kinetic_energy_and_motion": "O 50%, As 36%"}, {"frequency_cm-1": 115, "symmetry": "E", "area_percent_of_strongest": 9, "kinetic_energy_and_motion": "O 64%, As 25%"}, {"frequency_cm-1": 119, "symmetry": "A", "area_percent_of_strongest": 2, "kinetic_energy_and_motion": "O 45%, Nb 37%, As 16%"}, {"frequency_cm-1": 122, "symmetry": "E", "area_percent_of_strongest": 4, "kinetic_energy_and_motion": "Nb 44%, As 39%, O 16%"}, {"frequency_cm-1": 122, "symmetry": "A", "area_percent_of_strongest": 2, "kinetic_energy_and_motion": "O 48%, As 41%; shifts AsO₄ groups"}, {"frequency_cm-1": 132, "symmetry": "A", "area_percent_of_strongest": 16, "kinetic_energy_and_motion": "O 83%; turns AsO₄ groups"}, {"frequency_cm-1": 135, "symmetry": "A", "area_percent_of_strongest": 8, "kinetic_energy_and_motion": "As 47%, O 41%; shifts AsO₄ groups"}, {"frequency_cm-1": 140, "symmetry": "E", "area_percent_of_strongest": 8, "kinetic_energy_and_motion": "O 41%, As 33%, Nb 24%"}, {"frequency_cm-1": 147, "symmetry": "A", "area_percent_of_strongest": 56, "kinetic_energy_and_motion": "O 72%, As 18%"}, {"frequency_cm-1": 152, "symmetry": "E", "area_percent_of_strongest": 6, "kinetic_energy_and_motion": "O 50%, As 40%; shifts AsO₄ groups"}, {"frequency_cm-1": 188, "symmetry": "E", "area_percent_of_strongest": 5, "kinetic_energy_and_motion": "O 68%, As 19%"}, {"frequency_cm-1": 200, "symmetry": "A", "area_percent_of_strongest": 11, "kinetic_energy_and_motion": "O 69%, As 26%"}, {"frequency_cm-1": 214, "symmetry": "A", "area_percent_of_strongest": 4, "kinetic_energy_and_motion": "O 85%; turns AsO₄ groups"}, {"frequency_cm-1": 220, "symmetry": "E", "area_percent_of_strongest": 2, "kinetic_energy_and_motion": "O 86%"}, {"frequency_cm-1": 224, "symmetry": "A", "area_percent_of_strongest": 1, "kinetic_energy_and_motion": "O 63%, Nb 31%"}, {"frequency_cm-1": 231, "symmetry": "A", "area_percent_of_strongest": 4, "kinetic_energy_and_motion": "O 78%, As 20%"}, {"frequency_cm-1": 231, "symmetry": "E", "area_percent_of_strongest": 11, "kinetic_energy_and_motion": "O 63%, As 24%"}, {"frequency_cm-1": 243, "symmetry": "E", "area_percent_of_strongest": 9, "kinetic_energy_and_motion": "O 78%, Nb 15%"}, {"frequency_cm-1": 253, "symmetry": "E", "area_percent_of_strongest": 13, "kinetic_energy_and_motion": "O 71%, As 16%"}, {"frequency_cm-1": 266, "symmetry": "E", "area_percent_of_strongest": 5, "kinetic_energy_and_motion": "O 88%"}, {"frequency_cm-1": 268, "symmetry": "A", "area_percent_of_strongest": 3, "kinetic_energy_and_motion": "O 54%, Nb 30%"}, {"frequency_cm-1": 279, "symmetry": "A", "area_percent_of_strongest": "<1", "kinetic_energy_and_motion": "O 83%"}, {"frequency_cm-1": 283, "symmetry": "E", "area_percent_of_strongest": 7, "kinetic_energy_and_motion": "O 76%"}, {"frequency_cm-1": 295, "symmetry": "A", "area_percent_of_strongest": 26, "kinetic_energy_and_motion": "O 69%, As 17%"}, {"frequency_cm-1": 296, "symmetry": "E", "area_percent_of_strongest": 6, "kinetic_energy_and_motion": "O 85%"}, {"frequency_cm-1": 300, "symmetry": "A", "area_percent_of_strongest": 8, "kinetic_energy_and_motion": "O 83%"}, {"frequency_cm-1": 312, "symmetry": "E", "area_percent_of_strongest": 10, "kinetic_energy_and_motion": "O 70%"}, {"frequency_cm-1": 318, "symmetry": "A", "area_percent_of_strongest": 32, "kinetic_energy_and_motion": "O 73%, Al 22%"}, {"frequency_cm-1": 326, "symmetry": "E", "area_percent_of_strongest": 6, "kinetic_energy_and_motion": "O 73%"}, {"frequency_cm-1": 348, "symmetry": "E", "area_percent_of_strongest": 13, "kinetic_energy_and_motion": "O 77%; bends AsO₄ groups"}, {"frequency_cm-1": 354, "symmetry": "A", "area_percent_of_strongest": 10, "kinetic_energy_and_motion": "O 85%; bends AsO₄ groups"}, {"frequency_cm-1": 360, "symmetry": "E", "area_percent_of_strongest": 6, "kinetic_energy_and_motion": "O 64%, As 26%; bends AsO₄ groups"}, {"frequency_cm-1": 380, "symmetry": "E", "area_percent_of_strongest": 6, "kinetic_energy_and_motion": "O 87%; bends AsO₄ groups"}, {"frequency_cm-1": 381, "symmetry": "A", "area_percent_of_strongest": 3, "kinetic_energy_and_motion": "O 54%, As 35%; bends AsO₄ groups"}, {"frequency_cm-1": 388, "symmetry": "A", "area_percent_of_strongest": 11, "kinetic_energy_and_motion": "O 55%, As 31%"}, {"frequency_cm-1": 389, "symmetry": "E", "area_percent_of_strongest": 7, "kinetic_energy_and_motion": "O 66%, As 28%; bends AsO₄ groups"}, {"frequency_cm-1": 403, "symmetry": "A", "area_percent_of_strongest": 16, "kinetic_energy_and_motion": "O 91%; bends AsO₄ groups"}, {"frequency_cm-1": 405, "symmetry": "E", "area_percent_of_strongest": 13, "kinetic_energy_and_motion": "O 77%; bends AsO₄ groups"}, {"frequency_cm-1": 415, "symmetry": "A", "area_percent_of_strongest": 7, "kinetic_energy_and_motion": "O 69%, As 17%"}, {"frequency_cm-1": 427, "symmetry": "A", "area_percent_of_strongest": 20, "kinetic_energy_and_motion": "O 83%; bends AsO₄ groups"}, {"frequency_cm-1": 432, "symmetry": "E", "area_percent_of_strongest": 2, "kinetic_energy_and_motion": "O 39%, As 31%, Nb 21%"}, {"frequency_cm-1": 445, "symmetry": "A", "area_percent_of_strongest": 1, "kinetic_energy_and_motion": "O 49%, Nb 19%, As 18%"}, {"frequency_cm-1": 457, "symmetry": "E", "area_percent_of_strongest": 5, "kinetic_energy_and_motion": "O 47%, As 25%, Nb 17%; bends AsO₄ groups"}, {"frequency_cm-1": 462, "symmetry": "A", "area_percent_of_strongest": 6, "kinetic_energy_and_motion": "O 69%, As 29%; bends AsO₄ groups"}, {"frequency_cm-1": 469, "symmetry": "A", "area_percent_of_strongest": 24, "kinetic_energy_and_motion": "O 41%, Al 24%, As 21%"}, {"frequency_cm-1": 485, "symmetry": "E", "area_percent_of_strongest": 1, "kinetic_energy_and_motion": "O 56%, As 24%; bends AsO₄ groups"}, {"frequency_cm-1": 518, "symmetry": "E", "area_percent_of_strongest": 3, "kinetic_energy_and_motion": "O 55%, As 20%, Al 18%; bends AsO₄ groups"}, {"frequency_cm-1": 526, "symmetry": "A", "area_percent_of_strongest": 6, "kinetic_energy_and_motion": "O 57%, As 21%; bends AsO₄ groups"}, {"frequency_cm-1": 756, "symmetry": "A", "area_percent_of_strongest": 6, "kinetic_energy_and_motion": "O 87%; stretches As–O antisymmetrically"}, {"frequency_cm-1": 758, "symmetry": "E", "area_percent_of_strongest": 15, "kinetic_energy_and_motion": "O 88%; stretches As–O antisymmetrically"}, {"frequency_cm-1": 776, "symmetry": "E", "area_percent_of_strongest": 14, "kinetic_energy_and_motion": "O 89%; stretches As–O antisymmetrically"}, {"frequency_cm-1": 785, "symmetry": "A", "area_percent_of_strongest": 7, "kinetic_energy_and_motion": "O 88%; stretches As–O antisymmetrically"}, {"frequency_cm-1": 795, "symmetry": "E", "area_percent_of_strongest": 42, "kinetic_energy_and_motion": "O 90%; stretches As–O antisymmetrically"}, {"frequency_cm-1": 815, "symmetry": "E", "area_percent_of_strongest": 100, "kinetic_energy_and_motion": "O 89%; stretches As–O antisymmetrically"}, {"frequency_cm-1": 892, "symmetry": "E", "area_percent_of_strongest": 12, "kinetic_energy_and_motion": "O 83%, As 17%; stretches As–O antisymmetrically"}, {"frequency_cm-1": 913, "symmetry": "A", "area_percent_of_strongest": 4, "kinetic_energy_and_motion": "O 83%, As 17%; stretches As–O antisymmetrically"}, {"frequency_cm-1": 919, "symmetry": "E", "area_percent_of_strongest": 9, "kinetic_energy_and_motion": "O 84%, As 15%; stretches As–O antisymmetrically"}, {"frequency_cm-1": 959, "symmetry": "E", "area_percent_of_strongest": 2, "kinetic_energy_and_motion": "O 98%; stretches As–O symmetrically"}, {"frequency_cm-1": 963, "symmetry": "A", "area_percent_of_strongest": 5, "kinetic_energy_and_motion": "O 95%; stretches As–O symmetrically"}, {"frequency_cm-1": 964, "symmetry": "E", "area_percent_of_strongest": 4, "kinetic_energy_and_motion": "O 95%; stretches As–O"}, {"frequency_cm-1": 988, "symmetry": "A", "area_percent_of_strongest": 29, "kinetic_energy_and_motion": "O 96%; stretches As–O"}, {"frequency_cm-1": 1015, "symmetry": "A", "area_percent_of_strongest": 32, "kinetic_energy_and_motion": "O 88%; stretches As–O antisymmetrically"}, {"frequency_cm-1": 1038, "symmetry": "A", "area_percent_of_strongest": 9, "kinetic_energy_and_motion": "O 90%; stretches As–O antisymmetrically"}, {"frequency_cm-1": 1050, "symmetry": "A", "area_percent_of_strongest": 9, "kinetic_energy_and_motion": "O 90%; stretches As–O antisymmetrically"}], "optical_modes_by_where_symmetry_allows_them": {"Raman and infrared": "33A + 33E"}, "mean_electronic_permittivity": 3.39}, "structure": {"cell": {"a": 8.75, "c": 23.016}, "sites": [["Al", "3a", 0, 0, 0.0011], ["Nb", "3a", 0, 0, 0.2171], ["Nb", "3a", 0, 0, 0.4968], ["Nb", "3a", 0, 0, 0.7113], ["As", "9b", 0.0091, 0.735, 0.1013], ["As", "9b", 0.0161, 0.2951, 0.6078], ["O", "9b", 0.0208, 0.1943, 0.5457], ["O", "9b", 0.0692, 0.8537, 0.7556], ["O", "9b", 0.0882, 0.8837, 0.0491], ["O", "9b", 0.1579, 0.4773, 0.9317], ["O", "9b", 0.1548, 0.6665, 0.1128], ["O", "9b", 0.1608, 0.6834, 0.8323], ["O", "9b", 0.196, 0.4608, 0.3264], ["O", "9b", 0.2035, 0.0834, 0.9541]], "relaxed_in": "r²SCAN", "starting_structure": "a guess, made by putting other elements into another crystal's structure, and relaxing or resizing it with learned potentials"}, "ground_state": {"method": "r²SCAN", "program": "dft", "energy_above_hull_meV_per_atom": 0, "magnetic_order": "none"}, "notes_on_the_results": {"notes": ["For the three strongest lines, the sites with at least 15% of the kinetic energy are: O6 (37%) and O5 (28%) in the E line at 815 cm⁻¹; O1 (23%), O4 (20%) and As1 (17%) in the A line at 147 cm⁻¹; O7 (37%) and O2 (23%) in the E line at 795 cm⁻¹. An element's sites are numbered in the structure's order."]}, "run_times": {"this_property": ["r²SCAN DFPT Γ-point phonons, permittivity and Born charges with their ground state (34 atoms, 25 k-points, further k-points of its own for the field's response): 65 s on 16 vCPUs (AMD EPYC).", "r²SCAN DFPT Raman tensors and χ⁽²⁾ with their ground state (34 atoms, 2×2×2 k-mesh, further k-points of its own for the field's response): 7.0 min on 16 vCPUs (Intel Xeon).", "Together these used 2.1 vCPU-hours."]}}